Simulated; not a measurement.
{"formula": "La6OsCl11", "space_group": "C2/m", "property": "a calculation that gave no result", "of": {"calculation": "magnetocrystalline anisotropy", "settings": {"functional": "r2SCAN", "self-consistent": false}}, "method": {"name": "magnetocrystalline anisotropy, for the crystal as relaxed in r²SCAN+rVV10", "program": "dft"}, "notes": ["The remaining notes are on the crystal's structure and ground state.", "The ground state's two gaps alone don't show whether spin–orbit coupling has inverted the bands.", "r²SCAN+rVV10 can choose the wrong magnetic order, or give one to a crystal that really has none."], "caution": "The crystal's structure or ground state is in some doubt; see the notes after the results.", "structure": {"cell": {"a": 10.425, "b": 12.886, "c": 7.456, "beta": 94.88}, "sites": [["La", "4i", 0.196, 0, 0.238], ["La", "8j", 0.1387, 0.1539, 0.7708], ["Os", "2a", 0, 0, 0], ["Cl", "2c", 0, 0, 0.5], ["Cl", "4i", 0.312, 0, 0.6332], ["Cl", "8j", 0.1243, 0.218, 0.3617], ["Cl", "8j", 0.1495, 0.3552, 0.945]], "relaxed_in": "r²SCAN+rVV10", "starting_structure": "a guess, made by putting other elements into another crystal's structure, and relaxing or resizing it with learned potentials"}, "ground_state": {"method": "r²SCAN+rVV10", "program": "dft", "energy_above_hull_meV_per_atom": 0, "magnetic_order": "ferromagnetic", "kind_of_order_is_decided_in_this_method": false}, "notes_on_the_results": {"notes": ["The anisotropy is not settled, since in r²SCAN the moments shrink to 0.07 μB or less, from 0.07 in the ground state.", "The remaining notes are on the crystal's structure and ground state.", "The magnetic order is undecided, since a rougher run with opposed spins, which are slight within the atomic spheres, ended near or below parallel spins and wasn't followed up.", "In r²SCAN+rVV10, a gap as narrow as this crystal's is often half the real one, or less."]}, "run_times": {"this_calculation": ["r²SCAN single point with force-theorem magnetic anisotropy, stopped by an error (18 atoms, 36 k-points, spin-polarised): 47 s on 16 vCPUs (AMD EPYC).", "r²SCAN single point (18 atoms, 36 k-points, spin-polarised): 40 s on 16 vCPUs (Intel Xeon).", "Together these used 23 vCPU-minutes."]}}